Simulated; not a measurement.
{"formula": "K5GaSn2", "space_group": "P2_1/m", "property": "Bader charges", "method": {"name": "r²SCAN, with Bader's analysis of the density", "program": "our DFT code", "known_error": "In our tests on over 100 crystals, our DFT code's and VASP's mean charges of an element differed by 0.01 e in the median, and by about 0.3 e at most, in perchlorates, where our DFT code's match a calculation with all the electrons."}, "notes": ["A Bader charge is not an oxidation state: in a salt it's usually smaller, and in an alloy it also counts how the atoms share the space.", "Our own script averages the atoms' charges, and gives any maximum of the density on a bond between two like atoms of a non-metal or metalloid to those atoms.", "The values leave out spin–orbit coupling."], "caution": "The crystal's structure or ground state is in some doubt; see the notes after the results.", "structure": {"cell": {"a": 6.403, "b": 10.92, "c": 9.879, "beta": 100.8}, "sites": [["K", "2e", 0.049, 0.25, 0.4939], ["K", "4f", 0.1919, 0.5818, 0.8945], ["K", "4f", 0.4024, 0.5781, 0.3064], ["Ga", "2e", 0.3081, 0.25, 0.1041], ["Sn", "2e", 0.1236, 0.25, 0.8533], ["Sn", "2e", 0.5111, 0.25, 0.3507]], "relaxed_in": "r²SCAN", "starting_structure": "a guess, made by putting other elements into another crystal's structure, and relaxing or resizing it with learned potentials"}, "values": {"mean_charges_e": {"K": 0.72, "Ga": -0.6, "Sn": -1.49}, "mean_basin_volumes_Å3": {"K": 28.5, "Ga": 43.1, "Sn": 74.6}}, "ground_state": {"method": "r²SCAN", "program": "our DFT code", "energy_above_hull_meV_per_atom": 0, "magnetic_order": "none"}, "notes_on_the_results": {"notes": ["The remaining notes are on the crystal's structure and ground state.", "In r²SCAN, a gap as narrow as this crystal's is often half the real one, or less."]}, "run_times": {"this_property": ["Our DFT code, r²SCAN single point with Bader charges (16 atoms, 60 k-points): 10 s on 16 vCPUs (AMD EPYC)."]}}